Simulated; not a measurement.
{"formula": "Fr2(HF2)F2", "space_group": "P4/mmm", "property": "refractive index and optical absorption", "method": {"name": "r²SCAN by independent particles, moved to HSE06's gap, without excitons, local fields, phonons or spin–orbit coupling", "program": "dft", "known_error": "We have no test on magnets, and in our tests on 54 other crystals with direct gaps over 1.2 eV, it missed the refractive index measured below the gap by 3% on average."}, "notes": ["In a magnet one shift for all transitions is crude, and those within an ion's own shell, which colour many such crystals, are missing.", "Spin–orbit coupling, which is left out, narrows the band gap by an estimated 0.10 eV, and may move the onsets by as much.", "The onsets share the error of HSE06's gap. We have no test on such magnets, and in our tests on 44 magnetic insulators of 3d metals HSE06 missed the measured gap by 0.7 eV on average.", "The remaining notes are on the crystal's structure and ground state.", "Nearly all the compounds of Fr from which the hull is built are copies of like elements' compounds, so a missing competing phase is likelier than usual.", "Where the moments lie on non-metals, the gap in r²SCAN can be far narrower than a hybrid functional's.", "With spin–orbit coupling a gap in r²SCAN is usually too narrow, so it needn't be nearer the real one than the gap without.", "r²SCAN can choose the wrong magnetic order, or give one to a crystal that really has none."], "caution": "Some of these results are doubtful; see the notes after them.", "structure": {"cell": {"a": 4.367, "c": 8.246}, "sites": [["Fr", "1a", 0, 0, 0], ["Fr", "1d", 0.5, 0.5, 0.5], ["H", "1b", 0, 0, 0.5], ["F", "2g", 0, 0, 0.3634], ["F", "2h", 0.5, 0.5, 0.1199]], "relaxed_in": "r²SCAN", "starting_structure": "a guess, made by putting other elements into another crystal's structure, with its cell estimated from like compounds, by learned potentials and a fit to DFT's volumes"}, "values": {"refractive_index_at_long_wavelengths": 1.52, "electronic_permittivity": 2.3, "refractive_index_at_589_nm": 1.53, "refractive_index_at_589_nm_by_polarisation": {"across c": 1.46, "along c": 1.67}, "birefringence_at_long_wavelengths": 0.173, "birefringence_at_589_nm": 0.206, "abbe_number": 36, "onset_of_direct_absorption_at_1_per_μm_eV": 4.64, "onset_above_band_gap_eV": 0.34, "onset_of_direct_absorption_at_10_per_μm_eV": 4.67, "direct_absorption_at_589_nm_per_μm": 0, "efficiency_of_an_ideal_solar_cell_0.5_μm_thick_by_direct_absorption_percent": 0.0}, "ground_state": {"method": "r²SCAN", "program": "dft", "energy_above_hull_meV_per_atom": 18, "magnetic_order": "antiferromagnetic"}, "notes_on_the_results": {"notes": ["Every transition is moved up by 1.84 eV, which makes the least direct gap 4.30 eV, as in HSE06. That is also its band gap.", "The transition across r²SCAN's least direct gap is forbidden or nearly so: its Kane energy 2|p|²/m is under 0.01 eV. No transition at that point up to 3.0 eV higher has a mean Kane energy of 1 eV.", "Direct absorption that is under 1 per μm, but can still matter in a thick piece, begins at the least direct gap of 4.30 eV.", "Some polarisation reaches 1 per μm at 4.64 eV, but from 6.10 to 7.05 eV none does, and only at 9.25 eV do they all. By axis, it is first reached at 9.24 eV across c and 4.64 eV along c. In between, the strongest absorption falls back to 0.00 per μm, at 6.29 eV.", "Up to 11 eV, the mean ε₂, smoothed by 0.1 eV, has peaks of 0.91 at 4.7 eV, 3.8 at 5.3 eV and 0.14 at 8.3 eV.", "A weaker band lies below the main absorption, and the onset at 1 per μm may be either's.", "The remaining notes are on the crystal's structure and ground state.", "The crystal's relaxation began in space group P2/m with 7 atoms in the primitive cell, and ended within 0.03 Å of the higher symmetry of space group P4/mmm."]}, "run_times": {"this_property": ["HSE06 single point with band energies (14 atoms, 30 k-points, bands at 6 k-points, spin-polarised): 34 s on 32 vCPUs (Intel Xeon).", "r²SCAN single point with independent-particle optics, 2 runs (14 atoms, 144 k-points, spin-polarised): 48 s (1 k-point for the optics, 24 empty bands) and 7.8 min (59 empty bands, k·p interpolation between the k-points) on 16 vCPUs (Intel Xeon).", "Together these used 2.6 vCPU-hours."]}}